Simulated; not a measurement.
{"title": "Os dissolved in tetragonal Mo₂N", "series": ["Guests in tetragonal Mo₂N, between the sites", "Guests in tetragonal Mo₂N, on the Mo site", "Guests in tetragonal Mo₂N, on the N site", "Os in conducting nitrides, between the sites", "Os in conducting nitrides, on a metal's site", "Os in conducting nitrides, on a non-metal's site"], "method": "Plane-wave PAW DFT in our DFT code, in a neutral periodic cell of the ideal crystal, of fixed size, at 0 K, with no zero-point energy or spin–orbit coupling. The learned potential PET-OMat-S 1.0 proposed starting structures, and gives none of the values. r²SCAN relaxed them with quicker settings: a 2×2×2 k-mesh, a smearing of 0.2 eV, coarser grids, larger cores for a host's late metals, and plane waves that fade out around 390 eV. r²SCAN's energies are single points at those structures, on a 6×6×6 mesh (interpolated from a coarser one) with that cutoff at 570 eV and a search for lower electronic and magnetic states, and are extrapolated from a smearing of 0.1 eV to none. PBEsol, RPBE and optB86b-vdW gave single points on the coarse mesh, with spin only where r²SCAN has moments and with those structures stretched to each one's own lattice, and take r²SCAN's correction for the mesh.", "definitions": "A solution energy is that of putting one guest atom in the crystal, and is positive where that costs energy. The guest comes from hexagonal close-packed Os. A removed host atom joins its own pure element (body-centred cubic Mo; N₂ gas), so energies for different sites aren't for one equilibrium. A relaxation volume is by how much the defect would swell the crystal at a fixed shape (which the bulk modulus also assumes), from the cell's pressure. The strain energy is roughly what that swelling would take off the solution energy, and hasn't been taken off.", "known_errors": "These solution energies haven't been checked against measurements. In tests, a final mesh 1.6 times as dense moved 9 solution energies by 0.03 eV on average (0.9% of their size, and 0.06 eV at most). Cells of twice the size moved 15 solution energies by 0.05 eV on average (1.4% of their size, and 0.19 eV at most). VASP in our DFT code's place moved 9 solution energies by 0.01 eV on average (0.3% of their size, and 0.03 eV at most).", "doubts": ["Some of these results are doubtful; see the notes after them."], "host": {"name": "tetragonal Mo₂N", "structure": "β-Mo₂N type, which is rock salt with ordered vacancies on half the nitrogen sites", "space_group": "I4_1/amd (141)", "r²SCAN lattice constants, Å": [4.254, 4.254, 7.929], "r²SCAN bulk modulus, GPa": 318, "supercell": "96 sites, at least 11.63 Å from their images", "formation energy, eV per atom": {"r²SCAN": -0.32, "PBEsol": -0.41, "RPBE": -0.14, "optB86b-vdW": -0.39}, "r²SCAN mean Bader charges, e": {"Mo": 0.79, "N": -1.57}}, "sites": {"on the Mo site": {"solution energy, eV": {"against pure Mo": {"r²SCAN": 1.21, "PBEsol": 1.42, "RPBE": 1.22, "optB86b-vdW": 1.31}}, "agreement": "r²SCAN, PBEsol, RPBE and optB86b-vdW put it from 1.21 to 1.42 eV, a spread of 17% of r²SCAN's value.", "in r²SCAN": {"guest's nearest atoms' distances, Å": {"N": [2.07, 2.08, 2.08]}, "guest's Bader charge, e": 0.05, "guest's Bader volume, Å³": 16.3, "guest's moment, μB": 0.0, "relaxation volume, Å³": 0.4, "those distances in the perfect crystal, Å": {"N": [2.09, 2.13, 2.13]}, "guest's distance from the site, Å": 0.23, "largest move of a host atom, Å": 0.24, "strain energy of the fixed cell, eV": 0.0, "atoms around the guest (x y z from it, Å)": "N -0.08 0.00 2.07; N -0.09 -2.05 0.31; N -0.09 2.06 0.32; Mo 2.13 0.02 -1.65; Mo -2.24 -0.03 -1.66; Mo -0.07 2.19 -1.77; Mo -0.07 -2.19 -1.78; Mo 2.04 -2.16 0.44; Mo 2.03 2.15 0.51; Mo 1.99 0.00 2.28; Mo -2.14 -0.01 2.28; Mo -2.19 2.20 0.47; Mo -2.19 -2.22 0.51; Mo -0.07 -2.16 2.41; Mo -0.09 2.15 2.43; N 2.06 2.13 -1.57; N 2.06 -2.12 -1.65; N -2.21 -2.13 -1.56; N -2.20 2.11 -1.62; Mo -0.07 -0.05 -3.47"}}, "on the N site": {"solution energy, eV": {"against pure N": {"r²SCAN": 6.89, "PBEsol": 7.43, "RPBE": 6.03, "optB86b-vdW": 7.06}}, "agreement": "r²SCAN, PBEsol, RPBE and optB86b-vdW put it from 6.03 to 7.43 eV, a spread of 20% of r²SCAN's value.", "in r²SCAN": {"guest's nearest atoms' distances, Å": {"Mo": [2.29, 2.42, 2.43, 2.45, 2.45, 2.67], "N": [2.74]}, "guest's Bader charge, e": -1.09, "guest's Bader volume, Å³": 16.9, "guest's moment, μB": 0.0, "relaxation volume, Å³": 18.4, "those distances in the perfect crystal, Å": {"Mo": [2.09, 2.09, 2.13, 2.13, 2.13, 2.13]}, "guest's distance from the site, Å": 0.49, "largest move of a host atom, Å": 0.71, "strain energy of the fixed cell, eV": 0.29, "atoms around the guest (x y z from it, Å)": "Mo 0.00 2.29 0.18; Mo 0.00 -0.63 -2.33; Mo 0.00 -0.56 2.37; Mo -2.33 -0.73 -0.07; Mo 2.33 -0.73 -0.07; Mo 0.00 -2.67 0.00; N 0.00 1.67 2.17; Mo -1.92 1.57 -1.69; Mo 1.92 1.57 -1.69; N -2.13 -0.51 -2.14; Mo -2.04 1.48 1.73; Mo 2.04 1.48 1.73; N 2.13 -0.51 -2.14; N 0.00 -2.60 2.10"}}, "added, as an interstitial": {"solution energy, eV": {"r²SCAN": 6.17, "PBEsol": 6.35, "RPBE": 5.78, "optB86b-vdW": 6.04}, "agreement": "r²SCAN, PBEsol, RPBE and optB86b-vdW put it from 5.78 to 6.35 eV, a spread of 9% of r²SCAN's value.", "in r²SCAN": {"form": "The guest lies off the sites, 1.78 Å from the nearest.", "guest's nearest atoms' distances, Å": {"N": [2.29, 2.8, 2.8], "Mo": [2.35, 2.35, 2.35, 2.35, 2.69, 2.7]}, "guest's Bader charge, e": -0.66, "guest's Bader volume, Å³": 16.2, "guest's moment, μB": 0.0, "relaxation volume, Å³": 21.4, "atoms around the guest (x y z from it, Å)": "N -1.62 -1.62 0.00; Mo 0.49 -2.29 0.05; Mo -2.29 0.49 -0.05; Mo 0.64 0.44 2.22; Mo 0.44 0.64 -2.22; Mo 0.38 2.67 -0.12; Mo 2.67 0.38 0.12; N 0.44 -1.73 2.16; N -1.73 0.44 -2.16; N -1.77 2.50 0.10; N 2.50 -1.77 -0.10; Mo -1.70 -1.76 2.08; Mo -1.76 -1.70 -2.08; N 0.39 2.52 2.00; N 2.52 0.39 -2.00; N 2.47 2.47 0.00", "strain energy of the fixed cell, eV": 0.4}}}, "notes_on_the_results": {"doubts": ["With the quicker settings the perfect supercell distorts by itself, and gains 0.18 eV. Its defects may distort it differently, so their energies are uncertain by about that much.", "In r²SCAN this ideal crystal would gain by forming vacancies at any chemical potentials, so a real one probably differs from it, and nothing is given for an equilibrium.", "In r²SCAN the guest and a vacancy on the Mo sites still repel by 0.42 eV when 4.25 Å apart. If that comes from the cell's size, that site's solution, binding and activation energies are off by up to as much.", "With the quicker settings r²SCAN also found a structure 0.25 eV under the lowest interstitial, in which the defect has come apart or disordered the host. It isn't counted."]}, "run_times": ["r²SCAN relaxation of the perfect supercell, in our DFT code (96 atoms): 57 s on 16 vCPUs (AMD EPYC).", "r²SCAN single points at the full cutoff, on the fine mesh with a search for lower electronic states, and on the coarse mesh, in our DFT code (96 atoms): 1,278 s on 16 vCPUs (AMD EPYC).", "single points in PBEsol, RPBE, optB86b-vdW, in our DFT code (96 atoms): 563 s on 8 vCPUs (Intel Xeon).", "relaxations of a reference crystal or molecule in each functional, in our DFT code, 8 runs (1 to 6 atoms): 7 to 141 s each on 8 vCPUs (AMD EPYC, Intel Xeon).", "a search for single sites' forms with the learned potential PET-OMat-S 1.0, which only proposes structures, 2 runs (96 atoms): 62 to 103 s each on 4 vCPUs (AMD EPYC).", "r²SCAN relaxations of one site, in our DFT code, 2 runs (96 atoms): 287 to 451 s each on 8 vCPUs (AMD EPYC 9755).", "r²SCAN single points at the full cutoff, on the fine mesh with a search for lower electronic states, and on the coarse mesh, in our DFT code, 5 runs (96 to 97 atoms): 40 to 53 s each on one H100.", "single points in PBEsol, RPBE, optB86b-vdW, in our DFT code, 3 runs (96 to 97 atoms): 18 to 23 s each on one H100.", "a search for forms and paths with the learned potential PET-OMat-S 1.0, which only proposes structures (97 atoms): 1,586 s on 8 vCPUs (AMD EPYC).", "a stretch of the search for the lowest path, which is many r²SCAN relaxations and elastic bands, in our DFT code (97 atoms): 254 s on one H100."]}